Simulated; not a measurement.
{"formula": "Sr4Si2O7F2", "space_group": "P2_1/c", "property": "effective masses", "method": {"name": "r²SCAN without spin–orbit coupling or phonons, as the bare bands' conductivity masses, averaged over each edge's carriers at 300 K", "program": "The DFT code and BoltzTraP2 26.3.1", "known_error": "We have no test on bands as narrow as its holes', whose masses depend strongly on the functional, and whose real carriers often hop as small polarons, while in our tests the electrons' masses of 12 semiconductors were 8% off HSE06's."}, "notes": ["A carrier's mass is the harmonic mean over directions.", "The distance to the next band is the least at one k-point, among the states within 0.1 eV of the edge.", "A density-of-states mass gives the effective density of states at 300 K, and can lie under the conductivity mass where a band isn't parabolic.", "Coordinates of k are in the reciprocal axes of the conventional cell.", "The remaining notes are on the crystal's structure and ground state.", "The gap in r²SCAN is typically 20 to 30% too narrow, by our tests."], "structure": {"cell": {"a": 7.951, "b": 11.092, "c": 11.314, "beta": 110.26}, "sites": [["Sr", "4e", 0.0297, 0.0885, 0.3051], ["Sr", "4e", 0.1692, 0.6363, 0.5795], ["Sr", "4e", 0.3371, 0.1361, 0.9192], ["Sr", "4e", 0.4669, 0.5767, 0.181], ["Si", "4e", 0.1474, 0.199, 0.6288], ["Si", "4e", 0.2654, 0.7, 0.8668], ["O", "4e", 0.06, 0.7268, 0.8708], ["O", "4e", 0.132, 0.2329, 0.4859], ["O", "4e", 0.1999, 0.06, 0.6691], ["O", "4e", 0.2684, 0.2115, 0.2389], ["O", "4e", 0.2793, 0.5609, 0.8276], ["O", "4e", 0.2721, 0.7111, 0.2543], ["O", "4e", 0.3954, 0.7343, 0.0076], ["F", "4e", 0.0746, 0.0061, 0.9013], ["F", "4e", 0.4265, 0.503, 0.6034]], "relaxed_in": "r²SCAN", "starting_structure": "a guess, made by putting other elements into another crystal's structure, and relaxing or resizing it with learned potentials"}, "values": {"electron_mass_mₑ": 0.52, "electron_masses_by_direction_mₑ": {"normal to the ab plane": 0.51, "along a": 0.51, "along b": 0.54}, "electron_density_of_states_mass_mₑ": 0.51, "effective_density_of_conduction_states_at_300_K_per_cm3": 9.2e+18, "conduction_bottom_at": "Γ", "distance_to_the_next_conduction_band_eV": 0.96, "hole_mass_mₑ": 23, "hole_masses_by_direction_mₑ": {"at 15° from [10−1]": 16, "at 6° from [101]": 30, "along b": 30}, "hole_density_of_states_mass_mₑ": 13, "effective_density_of_valence_states_at_300_K_per_cm3": 1.1e+21, "valence_top_at": "zone-boundary point k = (0.5, 0, 0)", "distance_to_the_next_valence_band_eV": 0.0}, "ground_state": {"method": "r²SCAN", "program": "dft", "energy_above_hull_meV_per_atom": 0, "magnetic_order": "none"}, "run_times": {"this_property": ["r²SCAN single point with band energies, 5 runs (60 atoms, 12 k-points): from 26 s (bands at 22 k-points) to 5.2 min (bands at 320 k-points) on 16 vCPUs, summing to 13 min.", "BoltzTraP2, band interpolation and Boltzmann transport (60 atoms, 19 bands, 258 irreducible k-points): 6 s on 4 vCPUs (AMD EPYC).", "Together these used 3.5 vCPU-hours."]}}